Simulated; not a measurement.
{"material": "amorphous Si₈₅Ti₁₀Sc₅ oxide", "family": "silicate, aluminate and oxynitride glasses", "design": {"Al": 0, "Mg": 0, "Sr": 0, "La": 0, "Y": 0, "Sc": 5, "Ta": 0, "Ti": 10, "nitrogen": 0}, "nominal_atomic_percent": {"Si": 28.57, "Ti": 3.36, "Sc": 1.68, "O": 66.39}, "method": "One small cell of this glass, which a learned potential quenched from the melt. r²SCAN in the DFT code relaxed the atoms without spin, in a cell whose volume the potential had set, and HSE06 was run on the result. A gap lies between a cell's highest filled and lowest empty levels at Γ, so tail and defect states count. The formation energy is from the elements' crystals and O₂ and N₂ molecules, with no correction. The quench is many orders of magnitude faster than any real melt's, and the glass has no hydrogen or pores, so a deposited film may be denser or lighter. This composition may crystallise or unmix when it is really melted.", "check_against_measurements": "None of these values has been checked against measurements.", "atoms_in_the_cell": {"O": 53, "Sc": 2, "Si": 23, "Ti": 2}, "shows_crystalline_order": false, "formation_energy_ev_per_atom": -2.947, "r2scan_gap_ev": 3.635, "hse06_gap_ev": 4.971, "relaxation": {"converged": true, "steps": 8, "energy_change_ev": -0.082, "largest_force_left_ev_per_angstrom": 0.042}, "structure_from_the_learned_potential": {"cubic_cell_side_angstrom": 10.71, "positions_angstrom": {"O": [[8.993, 8.084, 7.181], [8.648, 6.675, 2.343], [0.522, 2.671, 5.507], [9.393, 1.039, 9.767], [5.411, 9.027, 6.373], [6.188, 9.72, 9.189], [7.117, 8.27, 0.64], [3.606, 1.213, 9.907], [7.545, 4.344, 1.202], [0.613, 9.14, 6.442], [0.719, 6.653, 2.434], [9.456, 10.651, 7.412], [9.737, 10.427, 1.436], [0.876, 2.696, 2.886], [7.703, 6.422, 5.571], [1.596, 4.114, 10.235], [9.787, 7.879, 4.698], [6.003, 5.943, 10.157], [1.452, 8.781, 0.474], [3.144, 5.909, 3.37], [6.927, 3.67, 9.333], [3.053, 2.608, 1.344], [1.444, 4.322, 7.381], [5.275, 9.811, 1.152], [10.538, 2.304, 7.926], [7.615, 9.202, 5.222], [6.145, 8.034, 3.664], [9.253, 3.619, 3.537], [4.552, 7.904, 8.69], [5.137, 2.224, 7.938], [1.246, 1.06, 0.494], [3.172, 0.096, 1.868], [10.073, 4.707, 1.341], [7.844, 1.903, 7.731], [5.181, 3.672, 0.582], [3.862, 5.349, 8.772], [10.139, 7.113, 0.188], [6.028, 6.262, 7.511], [1.624, 7.373, 4.814], [7.387, 0.306, 0.449], [0.789, 4.918, 4.326], [4.59, 3.774, 3.223], [5.167, 10.283, 3.918], [10.641, 8.946, 9.037], [1.441, 6.843, 9.252], [5.618, 5.969, 2.334], [5.292, 5.544, 5.009], [0.861, 9.684, 3.783], [9.222, 2.295, 1.212], [2.463, 1.908, 7.481], [6.731, 3.988, 6.638], [4.042, 10.502, 7.864], [5.3, 1.533, 2.198]], "Sc": [[0.909, 10.07, 1.848], [0.812, 3.023, 0.959]], "Si": [[0.549, 8.594, 4.903], [5.097, 9.279, 7.997], [8.866, 3.721, 1.93], [0.619, 7.946, 10.115], [0.163, 3.432, 4.103], [9.289, 1.322, 8.201], [10.065, 6.371, 1.602], [6.452, 5.526, 6.154], [5.106, 6.371, 8.826], [1.103, 2.773, 7.042], [10.132, 9.2, 7.548], [2.836, 1.152, 0.598], [6.018, 9.173, 4.841], [6.618, 2.947, 7.903], [8.48, 7.865, 5.651], [4.575, 2.944, 1.864], [3.791, 1.336, 8.266], [4.774, 0.012, 2.383], [6.518, 9.685, 0.096], [8.937, 0.766, 0.562], [1.592, 6.18, 3.741], [4.665, 5.371, 3.521], [6.44, 4.442, 10.673]], "Ti": [[2.044, 5.17, 8.903], [6.9, 7.267, 2.178]]}}, "structure_relaxed_by_dft": {"cubic_cell_side_angstrom": 10.71, "positions_angstrom": {"O": [[8.973, 8.107, 7.209], [8.651, 6.633, 2.345], [0.545, 2.656, 5.48], [9.421, 1.101, 9.764], [5.411, 8.986, 6.37], [6.183, 9.697, 9.184], [7.137, 8.275, 0.664], [3.605, 1.2, 9.894], [7.551, 4.306, 1.185], [0.592, 9.126, 6.453], [0.714, 6.651, 2.443], [9.472, 10.67, 7.416], [9.745, 10.409, 1.394], [0.864, 2.722, 2.848], [7.676, 6.443, 5.601], [1.562, 4.164, 10.241], [9.775, 7.862, 4.731], [6.018, 5.947, 10.16], [1.439, 8.757, 0.499], [3.144, 5.917, 3.373], [6.907, 3.674, 9.324], [3.071, 2.603, 1.33], [1.464, 4.334, 7.372], [5.297, 9.818, 1.157], [10.539, 2.342, 7.898], [7.62, 9.222, 5.244], [6.179, 8.046, 3.657], [9.246, 3.62, 3.549], [4.526, 7.896, 8.712], [5.141, 2.21, 7.94], [1.259, 1.061, 0.497], [3.194, 0.104, 1.866], [10.081, 4.683, 1.341], [7.846, 1.917, 7.725], [5.176, 3.681, 0.571], [3.867, 5.32, 8.829], [10.144, 7.084, 0.185], [5.991, 6.26, 7.519], [1.623, 7.366, 4.837], [7.404, 0.294, 0.405], [0.799, 4.912, 4.33], [4.59, 3.789, 3.213], [5.189, 10.287, 3.92], [10.617, 8.97, 9.07], [1.43, 6.865, 9.219], [5.622, 5.978, 2.326], [5.291, 5.551, 4.999], [0.834, 9.635, 3.767], [9.196, 2.276, 1.248], [2.462, 1.907, 7.479], [6.707, 3.989, 6.631], [4.041, 10.489, 7.843], [5.31, 1.544, 2.19]], "Sc": [[0.899, 10.065, 1.851], [0.809, 3.019, 0.929]], "Si": [[0.538, 8.58, 4.917], [5.083, 9.256, 7.995], [8.872, 3.715, 1.945], [0.609, 7.943, 10.117], [0.172, 3.437, 4.088], [9.298, 1.351, 8.185], [10.075, 6.345, 1.601], [6.435, 5.533, 6.162], [5.085, 6.363, 8.844], [1.111, 2.797, 7.022], [10.125, 9.206, 7.567], [2.849, 1.148, 0.597], [6.041, 9.174, 4.845], [6.612, 2.946, 7.894], [8.474, 7.874, 5.683], [4.577, 2.952, 1.857], [3.789, 1.328, 8.253], [4.792, 0.018, 2.383], [6.527, 9.676, 0.09], [8.948, 0.766, 0.548], [1.586, 6.188, 3.752], [4.665, 5.383, 3.512], [6.441, 4.443, 10.667]], "Ti": [[2.036, 5.191, 8.902], [6.921, 7.265, 2.189]]}}, "run_times": ["a learned potential's quench at 7 K/ps in LAMMPS, 4 melts to a run, 4 runs (399 to 401 atoms): 4,382 to 4,524 s each on 4 vCPUs (AMD EPYC).", "a learned potential's quench of 6 small cells in LAMMPS (80 atoms): 220 s on 4 vCPUs (AMD EPYC).", "r²SCAN relaxation, 6 runs (80 atoms): 37 to 111 s each on 16 vCPUs (AMD EPYC, Intel Xeon).", "r²SCAN single point, 6 runs (80 atoms): 6 to 10 s each on 16 vCPUs (AMD EPYC, Intel Xeon).", "HSE06 single point, 6 runs (80 atoms): 12 to 37 s each on 16 vCPUs (AMD EPYC, Intel Xeon)."]}